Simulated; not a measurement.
{"series": "Wet etching by water, helped by NH₃, with 3 further water molecules: Si–CH₃, with OH or F on the centre", "what_changes": "the number of F groups on the centre", "about": "These values are gathered from the members' own records, and the series may have further members that aren't given here. A pair of members is compared in the methods that have both. The methods disagree on it if two put it in opposite orders, each by more than any stated margin, and it's otherwise too close to tell if one is within that margin. Signs are counted likewise. A percentage is null where the mean size is within the margin. Agreement between methods doesn't show that they're right.", "quantities": [{"quantity": "the free-energy barrier at 25 °C, in kJ/mol, as the largest rise from the separate reactants, their complex or an intermediate", "methods_and_checks": ["Each cluster is a free molecule, whose name gives the bond that breaks after a dash, or as atoms 1 and 2 of its SMILES, and one step's rate isn't a film's etch rate. The functionals' values are def2-TZVPD single points by PySCF 2.15.1, in SMD water unless another continuum is named, on B3LYP-D4's structures, which a learned potential proposed, and with B3LYP-D4's vibrations. Any CCSD(T) is Psi4 1.11's DLPNO, with MP2's correction to the basis limit and ωB97M-V's solvation. The separate reactants are the cluster alone, and the etchant with its waters, each at 1 mol/L but for water, which is pure. Every method's barrier is along the path whose top is the lowest found by ωB97M-V, though it may start from a minimum beside that path, and every method's highest free energy is on that same path, which needn't be the lowest by the other methods. These calculations missed their check against measurements. ωB97M-V's barriers are 13 kJ/mol (17%) off on average for molecules in water, and order 49 of 53 clearly different pairs rightly, but its differences are about as far off as the measured ones are large. Against films' etch rates it's 27 kJ/mol (30%) off for Si, Ge and their compounds, and 44 (54%) too low for metals' oxides. It orders only 24 of 35 clear pairs of films rightly, and wrongly makes nitride faster than silica in dilute HF, and Ge slower than Si in H₂O₂.", "Water's own path also runs in such a bath, so a barrier above water's doesn't mean that this etchant slows the step."], "members": [{"member": "Si(OH)₃–CH₃", "note": "Associative.", "ωB97M-V": 162.6, "PBE0-D3(BJ)": 158.2, "r²SCAN-D4": 152.6, "LC-ωPBE-D3(BJ)": 172.9, "CCSD(T)": 171.0, "ωB97M-V in C-PCM": 160.6}, {"member": "Si(OH)₂F–CH₃", "note": "Associative.", "ωB97M-V": 153.8, "PBE0-D3(BJ)": 146.6, "r²SCAN-D4": 136.5, "LC-ωPBE-D3(BJ)": 157.3, "CCSD(T)": 161.1, "ωB97M-V in C-PCM": 155.2}, {"member": "Si(OH)F₂–CH₃", "note": "Associative.", "ωB97M-V": 147.9, "PBE0-D3(BJ)": 143.6, "r²SCAN-D4": 128.3, "LC-ωPBE-D3(BJ)": 146.7, "CCSD(T)": 158.9, "ωB97M-V in C-PCM": 154.4}, {"member": "SiF₃–CH₃", "note": "Associative.", "ωB97M-V": 144.0, "PBE0-D3(BJ)": 140.3, "r²SCAN-D4": 131.1, "LC-ωPBE-D3(BJ)": 141.0, "CCSD(T)": 150.6, "ωB97M-V in C-PCM": 139.5}], "agreement": {"margin": 4.0, "all methods": {"on_each_member's_sign": {"agree": 4, "disagree": 0}, "on_each_pair's_order": {"agree": 4, "disagree": 0, "too_close_to_tell": 2}}, "PBE0-D3(BJ) against ωB97M-V": {"on_each_member's_sign": {"agree": 4, "disagree": 0}, "on_each_pair's_order": {"agree": 4, "disagree": 0, "too_close_to_tell": 2}, "mean_difference": -4.9, "mean_absolute_difference_as_percent_of_the_mean_size": 3.2, "mean_absolute_difference_in_changes_between_members_as_percent_of_their_mean_size": 17.2}, "r²SCAN-D4 against ωB97M-V": {"on_each_member's_sign": {"agree": 4, "disagree": 0}, "on_each_pair's_order": {"agree": 5, "disagree": 0, "too_close_to_tell": 1}, "mean_difference": -15.0, "mean_absolute_difference_as_percent_of_the_mean_size": 9.8, "mean_absolute_difference_in_changes_between_members_as_percent_of_their_mean_size": 53.8}, "LC-ωPBE-D3(BJ) against ωB97M-V": {"on_each_member's_sign": {"agree": 4, "disagree": 0}, "on_each_pair's_order": {"agree": 5, "disagree": 0, "too_close_to_tell": 1}, "mean_difference": 2.4, "mean_absolute_difference_as_percent_of_the_mean_size": 3.0, "mean_absolute_difference_in_changes_between_members_as_percent_of_their_mean_size": 72.3}, "CCSD(T) against ωB97M-V": {"on_each_member's_sign": {"agree": 4, "disagree": 0}, "on_each_pair's_order": {"agree": 4, "disagree": 0, "too_close_to_tell": 2}, "mean_difference": 8.32, "mean_absolute_difference_as_percent_of_the_mean_size": 5.5, "mean_absolute_difference_in_changes_between_members_as_percent_of_their_mean_size": 23.2}, "ωB97M-V in C-PCM against ωB97M-V": {"on_each_member's_sign": {"agree": 4, "disagree": 0}, "on_each_pair's_order": {"agree": 4, "disagree": 0, "too_close_to_tell": 2}, "mean_difference": 0.35, "mean_absolute_difference_as_percent_of_the_mean_size": 2.4, "mean_absolute_difference_in_changes_between_members_as_percent_of_their_mean_size": 59.0}}}, {"quantity": "the path's highest free energy above the separate reactants at 25 °C, in kJ/mol", "methods_and_checks": ["Each cluster is a free molecule, whose name gives the bond that breaks after a dash, or as atoms 1 and 2 of its SMILES, and one step's rate isn't a film's etch rate. The functionals' values are def2-TZVPD single points by PySCF 2.15.1, in SMD water unless another continuum is named, on B3LYP-D4's structures, which a learned potential proposed, and with B3LYP-D4's vibrations. Any CCSD(T) is Psi4 1.11's DLPNO, with MP2's correction to the basis limit and ωB97M-V's solvation. The separate reactants are the cluster alone, and the etchant with its waters, each at 1 mol/L but for water, which is pure. Every method's barrier is along the path whose top is the lowest found by ωB97M-V, though it may start from a minimum beside that path, and every method's highest free energy is on that same path, which needn't be the lowest by the other methods. These calculations missed their check against measurements. ωB97M-V's barriers are 13 kJ/mol (17%) off on average for molecules in water, and order 49 of 53 clearly different pairs rightly, but its differences are about as far off as the measured ones are large. Against films' etch rates it's 27 kJ/mol (30%) off for Si, Ge and their compounds, and 44 (54%) too low for metals' oxides. It orders only 24 of 35 clear pairs of films rightly, and wrongly makes nitride faster than silica in dilute HF, and Ge slower than Si in H₂O₂.", "Water's own path also runs in such a bath, so a barrier above water's doesn't mean that this etchant slows the step."], "members": [{"member": "Si(OH)₃–CH₃", "ωB97M-V": 162.6, "PBE0-D3(BJ)": 158.2, "r²SCAN-D4": 152.6, "LC-ωPBE-D3(BJ)": 172.9, "CCSD(T)": 171.0, "ωB97M-V in C-PCM": 160.6}, {"member": "Si(OH)₂F–CH₃", "ωB97M-V": 153.8, "PBE0-D3(BJ)": 146.6, "r²SCAN-D4": 136.5, "LC-ωPBE-D3(BJ)": 157.3, "CCSD(T)": 161.1, "ωB97M-V in C-PCM": 155.2}, {"member": "Si(OH)F₂–CH₃", "ωB97M-V": 147.9, "PBE0-D3(BJ)": 143.6, "r²SCAN-D4": 128.3, "LC-ωPBE-D3(BJ)": 146.7, "CCSD(T)": 158.9, "ωB97M-V in C-PCM": 154.4}, {"member": "SiF₃–CH₃", "ωB97M-V": 131.3, "PBE0-D3(BJ)": 131.2, "r²SCAN-D4": 115.1, "LC-ωPBE-D3(BJ)": 127.9, "CCSD(T)": 147.3, "ωB97M-V in C-PCM": 133.7}], "agreement": {"margin": 4.0, "all methods": {"on_each_member's_sign": {"agree": 4, "disagree": 0}, "on_each_pair's_order": {"agree": 5, "disagree": 0, "too_close_to_tell": 1}}, "PBE0-D3(BJ) against ωB97M-V": {"on_each_member's_sign": {"agree": 4, "disagree": 0}, "on_each_pair's_order": {"agree": 5, "disagree": 0, "too_close_to_tell": 1}, "mean_difference": -4.0, "mean_absolute_difference_as_percent_of_the_mean_size": 2.7, "mean_absolute_difference_in_changes_between_members_as_percent_of_their_mean_size": 21.4}, "r²SCAN-D4 against ωB97M-V": {"on_each_member's_sign": {"agree": 4, "disagree": 0}, "on_each_pair's_order": {"agree": 6, "disagree": 0}, "mean_difference": -15.8, "mean_absolute_difference_as_percent_of_the_mean_size": 10.6, "mean_absolute_difference_in_changes_between_members_as_percent_of_their_mean_size": 30.0}, "LC-ωPBE-D3(BJ) against ωB97M-V": {"on_each_member's_sign": {"agree": 4, "disagree": 0}, "on_each_pair's_order": {"agree": 6, "disagree": 0}, "mean_difference": 2.3, "mean_absolute_difference_as_percent_of_the_mean_size": 3.1, "mean_absolute_difference_in_changes_between_members_as_percent_of_their_mean_size": 45.9}, "CCSD(T) against ωB97M-V": {"on_each_member's_sign": {"agree": 4, "disagree": 0}, "on_each_pair's_order": {"agree": 5, "disagree": 0, "too_close_to_tell": 1}, "mean_difference": 10.7, "mean_absolute_difference_as_percent_of_the_mean_size": 7.2, "mean_absolute_difference_in_changes_between_members_as_percent_of_their_mean_size": 28.8}, "ωB97M-V in C-PCM against ωB97M-V": {"on_each_member's_sign": {"agree": 4, "disagree": 0}, "on_each_pair's_order": {"agree": 5, "disagree": 0, "too_close_to_tell": 1}, "mean_difference": 2.07, "mean_absolute_difference_as_percent_of_the_mean_size": 2.1, "mean_absolute_difference_in_changes_between_members_as_percent_of_their_mean_size": 26.6}}}]}